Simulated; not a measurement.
{"film": "amorphous In–Ga–Zn oxide (In:Ga:Zn = 4:1:1)", "defect": "one added F", "series": "Added F atoms in amorphous In–Ga–Zn oxide (In:Ga:Zn = 4:1:1), from site to site", "method": "Plane-wave PAW DFT in our DFT code, at the one k-point (¼, ¼, ¼) and at the film's own fixed lattice. r²SCAN found the structures, with the middle of a smooth cutoff at 330 eV in the searches and then at 540 eV. HSE06, DD-PBE0 and HISS are single points at those structures, at 510 eV. DD-PBE0 has 1/ε∞ = 0.257 of exact exchange, by the film's calculated ε∞, and HISS is a double range-separated hybrid. An even number of electrons was relaxed without spin, and then tested for a lower magnetic state in r²SCAN, but not in the hybrids. \"HSE06, relaxed\" is no single point, but has each structure converged again in HSE06. At each charge DFT relaxed starting structures about the site. Where a first round of those gave a form of the wanted sort, with an even number of electrons, a learned potential proposed more. The lowest form of that sort was taken, which needn't be the lowest in the cell. Where hops were searched, it then settled, step by step, into any lower minimum that it reaches with its charge kept, either over less than 0.2 eV or, if that minimum is no hop away, by a way no higher than its lowest hop. The film wasn't annealed about it. Only the ion F⁻ was searched, between the film's atoms or in the place of an O that it pushes out. The first starts lay within about 3.5 Å of the chosen O, and were followed wherever they relaxed to. A hop moves the defect by over 1.5 Å, or changes which anions are bonded to each other. It keeps its charge all the way, and in r²SCAN has a barrier back of at least 0.15 eV. Ways on which the charge leaves for a band weren't aimed at, and don't count. A move of under 2.5 Å counts only if the ion both loses a metal and gains one. Changing places with an O was hardly searched. A hop may only cross the void that it's in, and leaving that can take several times as much, so the lowest doesn't show how mobile it is. A hop's barrier is r²SCAN's highest saddle over the start, with no zero-point energy or correction for images. Where it has several, those within 0.1 eV of that one were tested too, and some lower ones, as where its prefactor is large. Its rate adds the waiting time over any of them that lengthens the wait by a quarter or more in some method. An untested one may still be the slowest. A rate is along that one way, and counts no time in any minimum but the start. A hop's end may fall further. A single hop may be undone, so these aren't the activation energies of diffusion. Climbing-image nudged elastic bands (NEBs) ran towards the likeliest neighbouring minima. A saddle was sought at each hump, and any that converged was relaxed down both sides, until saddles, or NEBs with no hump, joined the two ends, or a few rounds had run. The lowest hops found are given, with each sort of end in turn. Rates are from harmonic transition-state theory with quantum modes and no thermal expansion, times Skodje and Truhlar's tunnelling factor for a parabolic barrier. A prefactor is one saddle's rate divided by exp(−barrier/kT), so it includes the zero-point energy, which the barrier leaves out. Every method's rate has r²SCAN's prefactor, in which any other mode within 15 cm⁻¹ of zero counts as 15. The modes are the whole cell's, at the lower cutoff. Structures and charges are r²SCAN's. A way that was still unjoined after a few rounds of NEBs was dropped, unless those put it under every joined hop, in which case more were run. In, Ga and Zn count as bonded to O, F or N within 2.65, 2.35 and 2.5 Å, and to Cl within 0.35 more. Two anions are bonded within 2.1 Å, or 2.3 with Cl. A metal's count of O leaves out an added O₂. Its bond to O is broken or made if it passes that length by 0.15 Å on both sides.", "film's_making": "The film is modelled by 7 cubic, periodic and stoichiometric cells of 174 atoms, with no surface and no hydrogen of their own. A learned potential cooled each from a melt, at 10 K/ps from 1,900 to 700 K, at no pressure. 1 more of this film's cells was dropped for beginning to crystallise. r²SCAN relaxed the cells to zero pressure, though a cube keeps a shear stress of about 1 GPa, and aged them: it put a vacancy (neutral, and +2) or a proton at each O, or a hydride beside each metal atom, relaxed, undid that and relaxed again, and kept any form that was over 0.04 eV lower with no O–O or metal–metal bond. A wider search can still find lower ones. A sputtered or ALD film isn't made so, and its structure may differ.", "known_errors": "At 14 sites of seven such defects in two compositions, r²SCAN's search was repeated with about twice the starts and paths. Two, of F and Cl in an O's place, found lower starts and hadn't ended. Of the others' 14 lowest barriers, eight stayed within 0.05 eV, and six fell, by 3 to 23%, so a lower hop is often missed. Converged again in cells four times as large, in r²SCAN at the lower cutoff, 13 barriers moved by 0.06 eV (root mean square; 4% of their mean), and one of them by about 20%. Another, which moves 26 atoms, didn't converge there. At the same structures, 94 r²SCAN barriers, none of them O₂'s, differed in VASP by 0.05 eV (root mean square; 4% of their mean), and the oxide ion's by 9%. Against the RPA at the same structures, 131 barriers of F, Cl, N₂ and the oxide ion differed by 8% in r²SCAN, 4% in HSE06, 5% in DD-PBE0 and 14% in HISS (root mean squares, over their mean of 1.3 eV). These defects' prefactors weren't tested, and nor was the harmonic approximation.", "lab_check": "We know of no measured barrier or rate that is surely this defect's, so these values are unchecked.", "cell": {"atoms": "In48 Ga12 Zn12 O102", "side_Å": 13.17, "film's_density_g/cm³": 6.37}, "site": "cell 5, site 103, an O that was chosen at random, apart from its cell's others", "charges": [{"charge": "−1", "start": {"it_is": "a fluoride ion", "its_anions": [{"atom": "F", "its_metals_(and_how_many_O_each_has)": "In at 2.09 Å (5 O), In at 2.13 Å (5 O)", "Bader_charge_e": -0.79}]}, "search": "21 relaxations at neighbouring places, 30 NEBs and 6 saddles, some of which may be the same", "hops": [{"hop": "F moves to another place", "its_move_Å": 2.9, "its_metals": {"kept": "none", "lost": "In2", "gained": "InZn2"}, "saddles_on_the_way": 2, "film's_change": {"furthest_move": "F by 2.90 Å", "move_over_0.5_Å": "1 F, 5 O, 2 In and 1 Ga", "bonds_broken": "5 In–O, 1 Ga–O and 2 Zn–O", "bonds_made": "6 In–O and 1 Ga–O"}, "saddle": {"its_unstable_mode_moves_most": "F", "its_anions": [{"atom": "F", "its_metals_(and_how_many_O_each_has)": "In at 2.26 Å (5 O), In at 2.42 Å (5 O)", "Bader_charge_e": -0.81}], "atoms_within_3.5_Å_of_the_moving_F_xyz": "F 0.00 0.00 0.00; In -0.25 -1.67 -1.51; In -0.53 1.82 -1.50; Zn 1.97 -0.70 1.52; O -1.76 -1.98 -0.09; O 1.37 2.15 -0.74; O 1.45 -0.53 -2.25; Zn -1.28 -1.74 1.72; O -1.18 -0.09 -2.63; Ga 2.63 0.65 -1.20; O 0.54 -1.48 2.69; O 3.12 0.65 0.65; O -2.04 -0.07 2.55; O 0.91 1.57 2.72", "imaginary_wavenumber_cm⁻¹": 121}, "end": {"it_is": "a fluoride ion", "its_anions": [{"atom": "F", "its_metals_(and_how_many_O_each_has)": "Zn at 1.98 Å (4 O), In at 2.20 Å (5 O), Zn at 2.39 Å (4 O)", "Bader_charge_e": -0.8}]}, "end_over_the_start_eV": {"r²SCAN": 1.59, "HSE06": 1.45, "DD-PBE0": 1.45, "HISS": 1.31, "HSE06, relaxed": 1.45}, "barrier_eV": {"r²SCAN": 1.9, "HSE06": 1.83, "DD-PBE0": 1.83, "HISS": 1.78, "HSE06, relaxed": 1.84}, "barrier's_range_across_methods": {"eV": 0.12, "percent_of_their_mean": 7}, "zero-point_change_eV": 0.05, "rates": {"100 °C": {"prefactor_THz": 0.17, "log10_of_the_rate_per_second": {"r²SCAN": -14.4, "HSE06": -13.5, "DD-PBE0": -13.4, "HISS": -12.8, "HSE06, relaxed": -13.6}, "range_in_decades": 1.6}, "250 °C": {"prefactor_THz": 0.21, "log10_of_the_rate_per_second": {"r²SCAN": -7.0, "HSE06": -6.3, "DD-PBE0": -6.3, "HISS": -5.8, "HSE06, relaxed": -6.4}, "range_in_decades": 1.2}, "400 °C": {"prefactor_THz": 0.23, "log10_of_the_rate_per_second": {"r²SCAN": -2.9, "HSE06": -2.3, "DD-PBE0": -2.3, "HISS": -1.9, "HSE06, relaxed": -2.4}, "range_in_decades": 0.9}}}, {"hop": "F moves to another place", "its_move_Å": 4.02, "its_metals": {"kept": "none", "lost": "In2", "gained": "In2"}, "saddles_on_the_way": 1, "film's_change": {"furthest_move": "F by 4.02 Å", "move_over_0.5_Å": "1 F and 1 O"}, "saddle": {"its_unstable_mode_moves_most": "F", "its_anions": [{"atom": "F", "its_metals_(and_how_many_O_each_has)": "In at 2.15 Å (6 O), In at 2.15 Å (5 O), In at 2.18 Å (5 O)", "Bader_charge_e": -0.78}], "atoms_within_3.5_Å_of_the_moving_F_xyz": "F 0.00 0.00 0.00; In 1.99 -0.42 0.70; In -0.61 -0.97 -1.82; In -0.86 1.95 0.45; O 1.26 -1.71 -0.92; O -1.45 1.21 -1.45; O -1.60 0.54 1.86; O 1.13 1.35 1.81; O 0.99 -1.71 2.13; Ga -0.20 0.57 3.16; O 0.74 3.10 -0.53", "imaginary_wavenumber_cm⁻¹": 106}, "end": {"it_is": "a fluoride ion", "its_anions": [{"atom": "F", "its_metals_(and_how_many_O_each_has)": "In at 2.10 Å (6 O), In at 2.43 Å (5 O)", "Bader_charge_e": -0.81}]}, "end_over_the_start_eV": {"r²SCAN": 0.88, "HSE06": 0.93, "DD-PBE0": 0.93, "HISS": 1.01, "HSE06, relaxed": 0.93}, "barrier_eV": {"r²SCAN": 1.91, "HSE06": 1.91, "DD-PBE0": 1.91, "HISS": 1.89, "HSE06, relaxed": 1.9}, "barrier's_range_across_methods": {"eV": 0.02, "percent_of_their_mean": 1}, "zero-point_change_eV": 0.04, "rates": {"100 °C": {"prefactor_THz": 2.0, "log10_of_the_rate_per_second": {"r²SCAN": -13.5, "HSE06": -13.5, "DD-PBE0": -13.4, "HISS": -13.2, "HSE06, relaxed": -13.4}, "range_in_decades": 0.3}, "250 °C": {"prefactor_THz": 2.5, "log10_of_the_rate_per_second": {"r²SCAN": -6.0, "HSE06": -6.0, "DD-PBE0": -6.0, "HISS": -5.8, "HSE06, relaxed": -5.9}, "range_in_decades": 0.2}, "400 °C": {"prefactor_THz": 2.7, "log10_of_the_rate_per_second": {"r²SCAN": -1.9, "HSE06": -1.9, "DD-PBE0": -1.8, "HISS": -1.7, "HSE06, relaxed": -1.8}, "range_in_decades": 0.2}}}]}], "note_on_the_runs": "A run of rough relaxations has up to four, with the time of all and the steps of the longest.", "run_times": ["rough r²SCAN relaxations of a search, in our DFT code, 6 runs (175 atoms): 156 to 1,462 s each on 4 vCPUs (AMD EPYC, Intel Xeon).", "rough r²SCAN bands, with their saddles and descents, in our DFT code, 30 runs (175 atoms): 352 to 3,761 s each on 4 vCPUs (AMD EPYC, Intel Xeon).", "r²SCAN saddle search and single point, in our DFT code, 2 runs (175 atoms): 216 to 528 s each on 8 vCPUs (AMD EPYC, Intel Xeon).", "single points in HSE06, DD-PBE0, HISS, with the search for lower states, in our DFT code, 4 runs (175 atoms): 741 to 1,806 s each on 16 vCPUs (AMD EPYC, Intel Xeon).", "HSE06 saddle search and single point, in our DFT code (175 atoms): 776 s on 16 vCPUs (AMD EPYC).", "r²SCAN relaxation and single point, in our DFT code, 2 runs (175 atoms): 568 to 588 s each on 8 vCPUs (Intel Xeon).", "HSE06 relaxation and single point, in our DFT code, 2 runs (175 atoms): 26 to 31 s each on one H100.", "the whole cell's rough r²SCAN force constants, by finite differences, in our DFT code, 3 runs (175 atoms): 235 to 297 s each on one H100.", "HSE06 saddle search and single point, in our DFT code (175 atoms): 35 s on one H100."]}